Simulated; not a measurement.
{"material": "amorphous Si₄₅Al₃₈Sc₁₇ oxynitride with 35% N", "family": "silicate, aluminate and oxynitride glasses", "design": {"Al": 38, "Mg": 0, "Sr": 0, "La": 0, "Y": 0, "Sc": 17, "Ta": 0, "Ti": 0, "nitrogen": 35}, "nominal_atomic_percent": {"Si": 18.23, "Al": 15.4, "Sc": 6.89, "O": 38.66, "N": 20.82}, "method": "One small cell of this glass, which a learned potential quenched from the melt. r²SCAN in the DFT code relaxed the atoms without spin, in a cell whose volume the potential had set, and HSE06 was run on the result. A gap lies between a cell's highest filled and lowest empty levels at Γ, so tail and defect states count. The formation energy is from the elements' crystals and O₂ and N₂ molecules, with no correction. The quench is many orders of magnitude faster than any real melt's, and the glass has no hydrogen or pores, so a deposited film may be denser or lighter. This composition may crystallise, unmix or lose nitrogen when it is really melted.", "check_against_measurements": "None of these values has been checked against measurements.", "atoms_in_the_cell": {"Al": 12, "N": 17, "O": 30, "Sc": 5, "Si": 15}, "shows_crystalline_order": false, "formation_energy_ev_per_atom": -2.344, "r2scan_gap_ev": 3.109, "hse06_gap_ev": 4.269, "relaxation": {"converged": true, "steps": 7, "energy_change_ev": -0.122, "largest_force_left_ev_per_angstrom": 0.035}, "structure_from_the_learned_potential": {"cubic_cell_side_angstrom": 9.819, "positions_angstrom": {"Al": [[6.432, 1.996, 0.706], [0.27, 5.309, 8.429], [1.418, 3.027, 3.752], [2.788, 9.225, 5.857], [9.785, 8.265, 9.192], [2.374, 1.94, 0.577], [8.233, 2.252, 5.155], [6.208, 3.222, 3.526], [5.724, 8.584, 9.475], [7.78, 8.807, 7.165], [1.377, 5.292, 1.921], [4.687, 3.468, 8.438]], "N": [[6.536, 7.733, 8.091], [4.07, 0.652, 5.079], [6.469, 0.115, 0.48], [0.856, 7.028, 2.415], [4.121, 5.231, 8.41], [2.574, 2.31, 2.434], [9.027, 6.698, 8.834], [8.796, 9.751, 8.509], [3.252, 5.158, 1.634], [6.334, 2.947, 8.981], [6.711, 1.643, 4.31], [5.481, 6.141, 5.274], [8.712, 8.742, 3.664], [1.544, 8.768, 4.585], [7.177, 5.098, 7.422], [3.55, 3.222, 0.107], [8.313, 1.819, 0.945]], "O": [[0.298, 3.899, 1.565], [5.647, 6.419, 2.69], [5.504, 9.148, 3.51], [1.562, 5.37, 9.601], [9.245, 8.298, 6.317], [8.1, 6.212, 5.019], [4.205, 7.898, 0.014], [1.479, 4.801, 3.66], [2.873, 8.7, 2.186], [7.041, 3.897, 5.019], [6.643, 9.195, 5.813], [0.855, 2.04, 9.506], [0.598, 4.886, 6.811], [9.082, 8.828, 1.007], [8.343, 2.548, 6.982], [2.177, 0.816, 6.869], [2.299, 2.784, 5.226], [9.54, 3.143, 4.364], [3.276, 6.788, 3.923], [8.008, 6.741, 2.228], [4.57, 4.167, 3.562], [3.37, 0.509, 0.497], [1.624, 8.498, 9.497], [7.024, 4.189, 2.242], [6.648, 5.907, 0.206], [8.948, 3.9, 9.042], [3.384, 8.044, 6.884], [4.255, 2.573, 7.044], [9.438, 0.836, 5.508], [5.198, 2.376, 2.037]], "Sc": [[4.008, 0.611, 2.757], [6.91, 7.736, 4.079], [0.052, 5.086, 5.018], [0.228, 1.299, 7.453], [4.668, 6.731, 7.223]], "Si": [[9.706, 9.1, 4.967], [9.209, 7.848, 2.367], [6.841, 5.697, 1.779], [3.263, 1.856, 6.056], [6.912, 5.331, 5.73], [9.474, 2.912, 0.496], [5.787, 0.368, 4.801], [2.095, 7.754, 3.336], [8.148, 0.261, 0.294], [4.576, 5.834, 3.835], [3.162, 4.956, 9.739], [2.944, 8.749, 0.497], [3.791, 3.533, 1.966], [7.572, 3.524, 8.066], [7.41, 6.356, 8.627]]}}, "structure_relaxed_by_dft": {"cubic_cell_side_angstrom": 9.819, "positions_angstrom": {"Al": [[6.426, 1.987, 0.699], [0.27, 5.294, 8.412], [1.435, 3.051, 3.769], [2.804, 9.237, 5.86], [9.786, 8.256, 9.173], [2.385, 1.947, 0.568], [8.251, 2.238, 5.164], [6.229, 3.234, 3.546], [5.732, 8.559, 9.45], [7.805, 8.788, 7.131], [1.39, 5.289, 1.934], [4.684, 3.478, 8.439]], "N": [[6.537, 7.728, 8.053], [4.074, 0.67, 5.075], [6.463, 0.107, 0.445], [0.865, 7.045, 2.391], [4.101, 5.232, 8.404], [2.585, 2.305, 2.451], [9.025, 6.687, 8.831], [8.798, 9.738, 8.492], [3.264, 5.157, 1.632], [6.331, 2.946, 8.992], [6.717, 1.662, 4.343], [5.445, 6.113, 5.289], [8.721, 8.737, 3.675], [1.557, 8.789, 4.573], [7.167, 5.077, 7.428], [3.559, 3.221, 0.118], [8.309, 1.805, 0.941]], "O": [[0.307, 3.88, 1.584], [5.638, 6.438, 2.696], [5.529, 9.2, 3.487], [1.546, 5.343, 9.61], [9.305, 8.282, 6.335], [8.062, 6.298, 5.089], [4.205, 7.897, 9.8], [1.434, 4.822, 3.678], [2.91, 8.67, 2.183], [7.146, 3.948, 4.988], [6.665, 9.185, 5.784], [0.849, 2.026, 9.518], [0.545, 4.842, 6.798], [9.065, 8.818, 0.989], [8.337, 2.533, 6.995], [2.174, 0.832, 6.858], [2.308, 2.821, 5.239], [9.554, 3.099, 4.347], [3.271, 6.792, 3.948], [8.003, 6.746, 2.256], [4.575, 4.158, 3.562], [3.356, 0.496, 0.502], [1.625, 8.467, 9.509], [7.0, 4.213, 2.235], [6.634, 5.966, 0.211], [8.94, 3.894, 9.064], [3.385, 8.074, 6.914], [4.287, 2.566, 7.038], [9.424, 0.814, 5.543], [5.207, 2.365, 2.045]], "Sc": [[3.987, 0.603, 2.735], [6.908, 7.743, 4.059], [9.781, 5.048, 5.012], [0.222, 1.309, 7.451], [4.637, 6.731, 7.211]], "Si": [[9.72, 9.088, 4.979], [9.214, 7.856, 2.361], [6.827, 5.722, 1.783], [3.268, 1.884, 6.056], [6.9, 5.349, 5.735], [9.477, 2.907, 0.511], [5.792, 0.381, 4.807], [2.094, 7.749, 3.337], [8.142, 0.258, 0.271], [4.565, 5.826, 3.837], [3.145, 4.939, 9.73], [2.95, 8.741, 0.493], [3.798, 3.522, 1.962], [7.574, 3.518, 8.079], [7.401, 6.359, 8.609]]}}, "run_times": ["a learned potential's quench at 7 K/ps in LAMMPS, 4 melts to a run, 4 runs (400 to 402 atoms): 5,781 to 5,871 s each on 4 vCPUs (AMD EPYC).", "a learned potential's quench of 6 small cells in LAMMPS (79 atoms): 314 s on 4 vCPUs (AMD EPYC).", "r²SCAN relaxation, 6 runs (79 atoms): 18 to 86 s each on 16 vCPUs (Intel Xeon).", "r²SCAN single point, 6 runs (79 atoms): 6 to 18 s each on 16 vCPUs (Intel Xeon).", "HSE06 single point, 6 runs (79 atoms): 14 to 35 s each on 16 vCPUs (Intel Xeon)."]}